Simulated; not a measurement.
{"material": "Pm-3m SrHg(110) on Fd-3m CoAl₂O₄(110)", "family": "metals on semiconductors and insulators", "design": {"substrate": "CoAl2O4", "film": "SrHg", "fit": 1}, "method": "One abrupt interface between two stoichiometric slabs in vacuum, at 0 K, with the film strained to the substrate. Indices are on the axes of each space group's standard setting. Each crystal was relaxed beforehand in r²SCAN+rVV10 in VASP. The learned potential PET-MAD ranked its faces and endings, and with D3 chose the arrangement, and but for magnetic metals and some other magnets set the film's thinning and inner displacements and each slab's far face, which DFT holds as they are. r²SCAN+rVV10 in our DFT code (PAW, 480 eV, dipole correction) relaxed up to 6 Å on each side of the interface, and the same atoms of each slab alone, for up to three pairs of endings. The values are those of the pair with the highest work of separation less the cost of its two cuts, which is the potential's less what the bare slabs gain in DFT. Band edges are those of the unstrained bulk crystals in HSE06, plus any spin–orbit shift from r²SCAN in VASP, lined up by the atoms' potentials in each slab's middle, and followed to the interface along any field there.", "check_against_measurements": {"summary": "The barriers were compared with published measurements on 249 pairs, whatever face was measured and with a pair's two barriers related by its measured gap, and were 0.45 eV off for electrons and 0.53 for holes (root mean square), with the largest misses on wide gaps. Their differences between two substrates under one metal beat predicting none, though for electrons only narrowly without the gaps of over 5 eV, but those between two metals on one substrate didn't: they were 0.44 eV off against 0.38, though 70% of those measured at 0.2 eV or more had the right sign. The works were compared with those of 62 pairs, mostly from liquid drops on ceramics or glass and then raised by 28% (the median by which the solid metals' calculated surface energies exceed their liquids' measured surface tensions), and were 0.76 J/m² too high on average, most of all on nitrides, SiC and diamond, and their differences were worse than predicting none (1.04 against 0.54 J/m²). The dipole is unchecked. Where two metals' barriers were calculated to differ by 0.65 eV or more, the measured difference was typically a third of that, so a ranking of metals is the calculation's, and may not hold in real contacts. The 25 electron barriers that were calculated at 0.6 eV or less, with 1.5 eV or more for holes, were 0.5 eV too low on average. About a fifth of the library was added after this comparison: most of its magnets, ordered alloys and semimetals, every crystal of over 24 atoms, and those with Pr, Nd or a noble gas. Eleven electron barriers with those metals, seven of them Cr's, were then 0.77 eV off, or 0.43 without Cr on BN, which was 2.2 eV too low. Three more were stopped unfinished.", "properties": {"electron barrier": {"bar": "missed, with an error in a change of substrate of 0.63 eV, against a bar of 0.40 and 1.31 for predicting no change", "least_change_taken_as_resolved": "0.65 eV"}, "hole barrier": {"bar": "missed, with an error in a change of substrate of 0.80 eV, against a bar of 0.40 and 1.71 for predicting no change", "least_change_taken_as_resolved": "0.8 eV"}}, "failed": {"a barrier's change between two metals on one substrate": "an error of 0.44 eV, against a bar of 0.40 and 0.38 for predicting no change", "work of separation": "an error in a change of 1.04 J/m², against a bar of 0.45 and 0.54 for predicting no change"}}, "known_limit": "Against measurements of liquid metals on crystals with a gap, this method's works of separation did worse than predicting no change. They are those of ideal, clean faces, and can be many times the measured ones, above all on diamond, SiC and nitrides. Our DFT code often warns that a k-mesh, which is shifted off Γ, lacks the crystal's symmetry. For 107 bulk crystals with that warning, the HSE06 gaps were within 0.1 eV of VASP's. Its effect on the slabs is untested.", "warnings": ["HSE06 can miss a magnet's gap by over 1 eV. It makes those of iron(III)'s and chromium(III)'s oxides too wide, and those of manganese(II)'s compounds too narrow.", "Nothing tests how far the two crystals would react in time, or whether this interface could be grown. Other faces, endings or oxygen contents can give very different values."], "caution": "Some of these results are doubtful; see the notes after them.", "substrate": {"formula": "CoAl2O4", "space_group": "Fd-3m", "lattice_lengths_A": [8.068, 8.068, 8.068], "face": "(110)", "cells_in_the_ending": 1, "outer_planes_before_relaxing": "AlO, O at 0.3 Å, Co₂Al₂O₄ at 1.6 Å, Al₂O₂ at 2.9 Å (the cut goes through a plane of Al₂O₂, and leaves it partly filled, with AlO)", "on_the_relaxed_bare_face": "each element's outermost atom lies at a depth of 0.0 Å for O, 0.5 Å for Al and 1.4 Å for Co", "space_group_note": "The group is that without the spins. The cell was relaxed in a magnetic order of lower symmetry.", "hse06_gap_eV": 5.09, "r2scan_rvv10_gap_without_spin_orbit_coupling_eV": 2.26, "spin_orbit_coupling_included": false, "bare_ionisation_energy_eV": 7.23, "bare_electron_affinity_eV": 2.14}, "film": {"formula": "SrHg", "space_group": "Pm-3m", "lattice_lengths_A": [3.949, 3.949, 3.949], "face": "(110)", "cells_in_the_ending": 1, "outer_planes_before_relaxing": "SrHg, SrHg at 2.8 Å", "on_the_relaxed_bare_face": "each element's outermost atom lies at a depth of 0.0 Å for Sr and 0.2 Å for Hg", "note": "The lattice lengths are the unstrained crystal's, and the bare levels the strained film's.", "bare_work_function_eV": 2.78}, "fit": "2 cells of SrHg(110) on 1 of CoAl₂O₄(110), with [1-10] along [1-10], in 46.0 Å² and 118 atoms; the film is strained by +2.2% and +2.2% in the plane and −1.1% along its normal", "values": {"electron_barrier_eV": 2.34, "hole_barrier_eV": 2.75, "work_of_separation_J_per_m2": 1.24, "shortest_distance_across_A": 2.28, "interface_dipole_eV": -1.7}, "standard_errors": {}, "definitions": {"electron_barrier_eV": "The substrate's conduction edge less the Fermi level.", "hole_barrier_eV": "The Fermi level less the substrate's valence edge.", "work_of_separation_J_per_m2": "The energy to part the interface into two relaxed slabs, with the film still strained.", "shortest_distance_across_A": "The shortest distance between an atom of the substrate and one of the film.", "interface_dipole_eV": "How far joining raises the film's levels against the substrate's, from where a common vacuum level puts them."}, "search": ["the learned potential PET-MAD, with D3's dispersion, relaxed 32 placings, and has a work of separation of 1.23 J/m² for this one", "CoAl₂O₄ ends, before relaxing and in one cell of its face, in AlO, O at 0.3 Å, Co₂Al₂O₄ at 1.6 Å, Al₂O₂ at 2.9 Å (the cut goes through a plane of Al₂O₂, and leaves it partly filled, with AlO)", "SrHg ends, before relaxing and in one cell of its face, in SrHg, SrHg at 2.8 Å", "the potential has no spin, and was given Zn in place of Co"], "other_endings": [], "bonding": "shortest distance across 2.28 Å (Sr–O, the film's atom first); contacts within 1.17 times their covalent radii and 0.7 Å of both atoms' shortest: Sr–O 4.3 per nm² at 2.28–2.42 Å", "magnetism": ["bulk CoAl₂O₄ is antiferromagnetic, with 2.6 µB on Co, which came lowest from 2 collinear starts in VASP's r²SCAN before it was relaxed, by 16 meV for each magnetic atom; longer and non-collinear orders weren't tried, and the real crystal's may differ", "in our DFT code's spheres, which differ from VASP's, its magnetic atoms nearest the interface have 2.2 to 2.4 µB on Co, against 2.4 µB on Co at the bare face; inside the slab they have 2.4 µB on Co", "CoAl₂O₄'s cells are counted as magnetic ones, and its slab's moments needn't cancel", "with spins started as in the bulk, the joined cell has 0.4 µB, and its parts 0.0"], "moments_of_the_structures_atoms_bohr_magnetons": [0.05, 0.0, -0.01, 2.41, -2.33, 0.0, 0.0, -0.06, 0.06, 0.06, -0.06, -0.05, 0.05, 0.0, -0.0, 0.04, -0.06, 2.42, -2.4, -0.0, -0.0, -0.06, 0.06, 0.06, -0.06, -0.06, 0.06, 0.0, -0.0, 0.06, -0.06, 2.42, -2.42, 0.0, 0.0, -0.06, 0.06, 0.06, -0.06, -0.06, 0.06, -0.0, -0.0, 0.06, -0.06, 2.42, -2.42, 0.0, 0.0, -0.06, 0.06, 0.06, -0.06, -0.06, 0.06, -0.0, -0.0, 0.06, -0.06, 2.42, -2.42, -0.0, -0.0, -0.06, 0.06, 0.06, -0.06, -0.06, 0.06, -0.0, 0.0, 0.06, -0.06, 2.43, -2.4, -0.0, -0.0, -0.06, 0.06, 0.06, -0.06, -0.04, 0.05, 0.0, 0.0, 0.05, -0.05, 2.41, -2.25, 0.0, 0.0, -0.05, 0.07, 0.06, -0.04, -0.01, -0.0, 0.04, -0.0, -0.0, 0.0, 0.01, -0.0, -0.01, -0.0, -0.0, 0.0, 0.01, -0.0, -0.0, 0.0, -0.0, 0.0, 0.01, 0.0, 0.0, -0.0, 0.0], "structure": {"cell_A": [[5.705, 0.0, 0.0], [0.0, 8.068, 0.0], [0.0, 0.0, 48.0]], "symbols": "O Al O Co Co Al Al O O O O O O Al Al O O Co Co Al Al O O O O O O Al Al O O Co Co Al Al O O O O O O Al Al O O Co Co Al Al O O O O O O Al Al O O Co Co Al Al O O O O O O Al Al O O Co Co Al Al O O O O O O Al Al O O Co Co Al Al O O O O O Al O Sr Hg Sr Hg Sr Hg Sr Hg Sr Hg Sr Hg Sr Hg Sr Hg Sr Hg Sr Hg", "substrate_atoms": 98, "positions_from_the_learned_potential_A": [[2.86, 3.46, 7.26], [2.85, 5.05, 7.79], [2.85, 6.87, 7.74], [2.85, 2.07, 8.56], [5.7, 4.15, 9.15], [1.57, 7.18, 9.08], [4.14, 7.18, 9.09], [4.18, 5.24, 9.02], [4.33, 0.87, 9.01], [1.37, 0.87, 9.01], [1.53, 5.24, 9.02], [2.85, 6.91, 10.36], [0.0, 7.14, 10.07], [0.0, 1.06, 10.21], [2.85, 5.02, 10.48], [2.85, 3.17, 10.52], [5.7, 2.91, 10.52], [0.0, 6.1, 11.79], [2.85, 0.09, 11.86], [4.26, 2.99, 11.79], [1.44, 2.99, 11.79], [1.24, 1.12, 11.8], [1.56, 4.93, 11.82], [4.14, 4.93, 11.83], [4.46, 1.12, 11.8], [0.0, 2.91, 13.06], [2.85, 3.14, 13.06], [2.85, 5.04, 13.22], [0.0, 1.01, 13.22], [0.0, 7.18, 13.39], [2.85, 6.94, 13.39], [2.85, 2.02, 14.65], [0.0, 4.03, 14.65], [1.43, 7.06, 14.65], [4.28, 7.06, 14.65], [4.12, 5.16, 14.65], [4.44, 0.89, 14.65], [1.26, 0.89, 14.65], [1.59, 5.16, 14.65], [2.85, 6.94, 15.91], [0.0, 7.18, 15.91], [0.0, 1.01, 16.08], [2.85, 5.04, 16.08], [2.85, 3.14, 16.24], [0.0, 2.91, 16.24], [0.0, 6.05, 17.5], [2.85, 8.07, 17.5], [4.28, 3.03, 17.5], [1.43, 3.03, 17.5], [1.26, 1.12, 17.5], [1.59, 4.93, 17.5], [4.12, 4.93, 17.5], [4.44, 1.12, 17.5], [0.0, 2.91, 18.76], [2.85, 3.14, 18.76], [2.85, 5.04, 18.93], [0.0, 1.01, 18.93], [0.0, 7.18, 19.09], [2.85, 6.94, 19.09], [2.85, 2.02, 20.35], [0.0, 4.03, 20.35], [1.43, 7.06, 20.35], [4.28, 7.06, 20.35], [4.12, 5.16, 20.35], [4.44, 0.89, 20.35], [1.26, 0.89, 20.35], [1.59, 5.16, 20.35], [2.85, 6.94, 21.62], [0.0, 7.18, 21.62], [0.0, 1.01, 21.78], [2.85, 5.04, 21.78], [2.85, 3.14, 21.94], [0.0, 2.91, 21.94], [0.0, 6.07, 23.18], [2.85, 0.09, 23.1], [4.27, 3.01, 23.2], [1.43, 3.01, 23.2], [1.25, 1.13, 23.22], [1.57, 4.92, 23.2], [4.14, 4.92, 23.2], [4.46, 1.13, 23.22], [0.0, 2.93, 24.51], [2.85, 3.16, 24.49], [2.85, 5.02, 24.55], [0.02, 1.06, 24.76], [0.02, 7.13, 24.9], [2.84, 6.91, 24.63], [2.88, 2.04, 26.19], [5.67, 4.17, 25.9], [1.56, 7.18, 25.9], [4.17, 7.16, 25.85], [4.13, 5.26, 26.0], [4.38, 0.84, 26.0], [1.36, 0.87, 25.99], [1.54, 5.24, 26.03], [2.91, 6.96, 27.25], [2.8, 5.05, 27.32], [3.12, 3.35, 27.58], [3.76, 3.25, 40.74], [0.9, 5.27, 40.59], [0.9, 3.26, 37.94], [3.75, 5.27, 38.01], [3.76, 3.26, 35.21], [0.9, 5.27, 35.21], [0.91, 3.28, 32.51], [3.75, 5.35, 32.41], [3.83, 3.24, 29.76], [0.99, 5.27, 29.69], [3.76, 7.29, 40.74], [0.9, 1.24, 40.59], [0.9, 7.29, 37.94], [3.75, 1.24, 38.01], [3.76, 7.29, 35.21], [0.9, 1.24, 35.21], [0.89, 7.27, 32.46], [3.74, 1.19, 32.44], [3.73, 7.37, 29.48], [0.92, 1.23, 29.88]], "relaxed_positions_A": [[2.86, 3.46, 7.26], [2.85, 5.05, 7.79], [2.85, 6.87, 7.74], [2.85, 2.07, 8.56], [5.7, 4.15, 9.15], [1.57, 7.18, 9.08], [4.14, 7.18, 9.09], [4.18, 5.24, 9.02], [4.33, 0.87, 9.01], [1.37, 0.87, 9.01], [1.53, 5.24, 9.02], [2.85, 6.91, 10.36], [0.0, 7.14, 10.07], [0.0, 1.06, 10.21], [2.85, 5.02, 10.48], [2.85, 3.17, 10.52], [5.7, 2.91, 10.52], [0.0, 6.1, 11.79], [2.85, 0.09, 11.86], [4.26, 2.99, 11.79], [1.44, 2.99, 11.79], [1.24, 1.12, 11.8], [1.56, 4.93, 11.82], [4.14, 4.93, 11.83], [4.46, 1.12, 11.8], [0.0, 2.91, 13.06], [2.85, 3.14, 13.06], [2.85, 5.04, 13.22], [0.0, 1.01, 13.22], [0.0, 7.18, 13.39], [2.85, 6.94, 13.39], [2.85, 2.02, 14.65], [0.0, 4.03, 14.65], [1.43, 7.06, 14.65], [4.28, 7.06, 14.65], [4.12, 5.16, 14.65], [4.44, 0.89, 14.65], [1.26, 0.89, 14.65], [1.59, 5.16, 14.65], [2.85, 6.94, 15.91], [0.0, 7.18, 15.91], [0.0, 1.01, 16.08], [2.85, 5.04, 16.08], [2.85, 3.14, 16.24], [0.0, 2.91, 16.24], [0.0, 6.05, 17.5], [2.85, 8.07, 17.5], [4.28, 3.03, 17.5], [1.43, 3.03, 17.5], [1.26, 1.12, 17.5], [1.59, 4.93, 17.5], [4.12, 4.93, 17.5], [4.44, 1.12, 17.5], [0.0, 2.91, 18.76], [2.85, 3.14, 18.76], [2.85, 5.04, 18.93], [0.0, 1.01, 18.93], [0.0, 7.18, 19.09], [2.85, 6.94, 19.09], [2.85, 2.02, 20.35], [0.0, 4.03, 20.35], [1.43, 7.06, 20.35], [4.28, 7.06, 20.35], [4.12, 5.16, 20.35], [4.44, 0.89, 20.35], [1.26, 0.89, 20.35], [1.59, 5.16, 20.35], [2.85, 6.94, 21.62], [0.0, 7.18, 21.62], [0.0, 1.01, 21.78], [2.85, 5.04, 21.78], [2.85, 3.14, 21.94], [0.0, 2.91, 21.94], [0.0, 6.07, 23.22], [2.85, 0.1, 23.12], [4.28, 3.01, 23.22], [1.42, 3.02, 23.22], [1.24, 1.14, 23.22], [1.58, 4.92, 23.18], [4.13, 4.93, 23.18], [4.47, 1.13, 23.22], [-0.0, 2.94, 24.52], [2.85, 3.16, 24.48], [2.85, 5.03, 24.55], [0.01, 1.08, 24.77], [0.02, 7.15, 24.89], [2.84, 6.92, 24.63], [2.88, 2.05, 26.2], [5.67, 4.11, 26.09], [1.56, 7.17, 25.91], [4.17, 7.15, 25.85], [4.13, 5.26, 25.97], [4.37, 0.84, 26.0], [1.37, 0.86, 25.99], [1.54, 5.24, 26.0], [2.91, 6.95, 27.27], [2.81, 5.05, 27.27], [3.11, 3.36, 27.6], [3.76, 3.26, 40.65], [0.91, 5.27, 40.5], [0.91, 3.26, 37.85], [3.76, 5.28, 37.92], [3.76, 3.26, 35.12], [0.91, 5.28, 35.12], [0.92, 3.29, 32.49], [3.77, 5.36, 32.36], [3.86, 3.23, 29.75], [0.95, 5.26, 29.65], [3.76, 7.29, 40.65], [0.91, 1.24, 40.5], [0.91, 7.29, 37.85], [3.76, 1.24, 37.92], [3.76, 7.29, 35.12], [0.91, 1.24, 35.12], [0.89, 7.26, 32.42], [3.73, 1.17, 32.42], [3.72, 7.37, 29.5], [0.94, 1.23, 29.95]], "largest_force_eV_per_A": 0.073}, "notes_on_the_results": {"warnings": ["Alone, the slab of CoAl₂O₄ has states deep in its gap, as a face that isn't fully reconstructed does. Its bare levels, the dipole and the work may therefore be far from a real surface's, and so may the line-up where the crystals hardly bond."]}, "run_times": ["structure search with the learned potential PET-MAD and D3 (118 atoms): 287 s on 16 vCPUs (AMD EPYC).", "r²SCAN+rVV10 potentials and edges of a bulk crystal in our DFT code (14 atoms): 10 s on 16 vCPUs (AMD EPYC).", "HSE06 band edges of a bulk crystal in our DFT code (14 atoms): 35 s on 16 vCPUs (AMD EPYC).", "r²SCAN+rVV10 relaxation of a slab in our DFT code (118 atoms): 3,404 s on 16 vCPUs (Intel Xeon).", "r²SCAN+rVV10 single point of a slab in our DFT code (118 atoms): 429 s on 60 vCPUs (Intel Xeon).", "r²SCAN+rVV10 relaxation of a slab in our DFT code, 2 runs (20 to 98 atoms): 42 to 341 s each on 16 vCPUs (AMD EPYC, Intel Xeon).", "r²SCAN+rVV10 single point of a slab in our DFT code, 2 runs (20 to 98 atoms): 13 to 285 s each on 16 vCPUs (AMD EPYC)."]}